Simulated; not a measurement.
{"material": "I-4 ZnIn₂Se₄(100) on I-42d CdGeAs₂(100)", "family": "junctions of semiconductors and insulators", "design": {"substrate": "CdGeAs2", "film": "ZnIn2Se4", "fit": 1}, "method": "One abrupt interface between two stoichiometric slabs in vacuum, at 0 K, with the film strained to the substrate. Indices are on the axes of each space group's standard setting. Each crystal was relaxed beforehand in r²SCAN+rVV10 in VASP. The learned potential PET-MAD ranked its faces and endings, and with D3 chose the arrangement, and but for magnetic metals and some other magnets set the film's thinning and inner displacements and each slab's far face, which DFT holds as they are. r²SCAN+rVV10 in our DFT code (PAW, 480 eV, dipole correction) relaxed up to 6 Å on each side of the interface, and the same atoms of each slab alone, for up to three pairs of endings. The values are those of the pair with the highest work of separation less the cost of its two cuts, which is the potential's less what the bare slabs gain in DFT. Band edges are those of the unstrained bulk crystals in HSE06, plus any spin–orbit shift from r²SCAN in VASP, lined up by the atoms' potentials in each slab's middle, and followed to the interface along any field there.", "check_against_measurements": {"summary": "The valence offsets were compared with published measurements on 103 pairs, whatever face was measured, and the conduction offsets on 40, many of them derived from measured gaps. They were 0.91 and 0.93 eV off (root mean square). Half of the valence offsets were within 0.38 eV, but 19 missed by over 1 eV, and the worst by 3.9 eV. Sorted afterwards, those with a face that is said to be made neutral by a partly filled plane, or with a warning of a field, did no better than predicting no change, and those with a gap of over 6 eV were about 1.2 eV off. The work and the dipole are unchecked. About a fifth of the library was added after this comparison: most of its magnets, ordered alloys and semimetals, every crystal of over 24 atoms, and those with Pr, Nd or a noble gas.", "properties": {"valence offset": {"bar": "missed, with a mean error in a change of 0.92 eV, against a bar of 0.35 and 1.76 for predicting no change", "least_change_taken_as_resolved": "0.95 eV"}, "conduction offset": {"bar": "missed, with a mean error in a change of 0.70 eV, against a bar of 0.35 and 1.42 for predicting no change", "least_change_taken_as_resolved": "0.95 eV"}}}, "warnings": ["Nothing tests how far the two crystals would react in time, or whether this interface could be grown. Other faces, endings or oxygen contents can give very different values."], "caution": "Some of these results are doubtful; see the notes after them.", "substrate": {"formula": "CdGeAs2", "space_group": "I-42d", "lattice_lengths_A": [5.96, 5.96, 11.266], "face": "(100)", "cells_in_the_ending": 1, "outer_planes_before_relaxing": "As₂, Cd₂Ge₂ at 1.5 Å, As₃ at 2.9 Å (the cut goes through a plane of As₄, and leaves it partly filled, with As₂)", "on_the_relaxed_bare_face": "each element's outermost atom lies at a depth of 0.0 Å for As, 1.6 Å for Ge and 1.7 Å for Cd", "hse06_gap_eV": 0.45, "r2scan_rvv10_gap_without_spin_orbit_coupling_eV": 0.15, "spin_orbit_coupling_included": true, "bare_ionisation_energy_eV": 4.97, "bare_electron_affinity_eV": 4.51}, "film": {"formula": "ZnIn2Se4", "space_group": "I-4", "lattice_lengths_A": [5.704, 5.704, 11.548], "face": "(100)", "cells_in_the_ending": 1, "outer_planes_before_relaxing": "Se₂, ZnIn₂ at 1.6 Å, Se₃ at 3.0 Å (the cut goes through a plane of Se₃, and leaves it partly filled, with Se₂)", "on_the_relaxed_bare_face": "each element's outermost atom lies at a depth of 0.0 Å for Se, 1.3 Å for In and 2.0 Å for Zn", "note": "The lattice lengths are the unstrained crystal's, and the bare levels the strained film's.", "hse06_gap_eV": 1.82, "r2scan_rvv10_gap_without_spin_orbit_coupling_eV": 1.47, "spin_orbit_coupling_included": true, "bare_ionisation_energy_eV": 6.77, "bare_electron_affinity_eV": 4.95}, "fit": "1 cell of ZnIn₂Se₄(100) on 1 of CdGeAs₂(100), with [010] along [010], in 67.1 Å² and 120 atoms; the film is strained by +4.5% and −2.4% in the plane and −0.7% along its normal", "values": {"valence_offset_eV": -0.86, "conduction_offset_eV": 0.5, "work_of_separation_J_per_m2": 1.22, "shortest_distance_across_A": 2.44, "interface_dipole_eV": 0.94, "alignment": "straddling (type I), with the lower conduction edge in CdGeAs₂ and the higher valence edge in CdGeAs₂"}, "standard_errors": {}, "definitions": {"valence_offset_eV": "The film's valence edge less the substrate's.", "conduction_offset_eV": "The film's conduction edge less the substrate's.", "work_of_separation_J_per_m2": "The energy to part the interface into two relaxed slabs, with the film still strained.", "shortest_distance_across_A": "The shortest distance between an atom of the substrate and one of the film.", "interface_dipole_eV": "How far joining raises the film's levels against the substrate's, from where a common vacuum level puts them."}, "search": ["the learned potential PET-MAD, with D3's dispersion, relaxed 64 placings of 2 pairs of endings, and has a work of separation of 1.23 J/m² for this one", "CdGeAs₂ ends, before relaxing and in one cell of its face, in As₂, Cd₂Ge₂ at 1.5 Å, As₃ at 2.9 Å (the cut goes through a plane of As₄, and leaves it partly filled, with As₂)", "ZnIn₂Se₄ ends, before relaxing and in one cell of its face, in Se₂, ZnIn₂ at 1.6 Å, Se₃ at 3.0 Å (the cut goes through a plane of Se₃, and leaves it partly filled, with Se₂)"], "other_endings": ["in the same DFT with CdGeAs₂ ending in CdGe, As₃ at 1.4 Å, As at 1.7 Å, Cd₂Ge₂ at 3.0 Å (the cut goes through a plane of Cd₂Ge₂, and leaves it partly filled, with CdGe), which ranks 0.80 J/m² behind: valence offset −1.00 eV, conduction offset +0.37 eV, dipole +1.20 eV and work of separation 0.46 J/m², with a bare ionisation energy of 4.57 eV for CdGeAs₂ and Se–Ge nearest across (its joined cell's furthest atom, of Cd, moved 0.85 Å; less sure, for next to no gap in the joined cell and a rearranged bare slab)"], "bonding": "shortest distance across 2.44 Å (Zn–As, the film's atom first); contacts within 1.17 times their covalent radii and 0.7 Å of both atoms' shortest: Zn–As 1.5 per nm² at 2.44 Å, Se–Ge 1.5 per nm² at 2.52 Å, In–As 1.5 per nm² at 2.57 Å, Se–Cd 4.5 per nm² at 2.67–2.75 Å", "structure": {"cell_A": [[5.96, 0.0, 0.0], [0.0, 11.266, 0.0], [0.0, 0.0, 60.48]], "symbols": "As As Cd Cd Ge Ge As As As As Cd Cd Ge Ge As As As As Cd Cd Ge Ge As As As As Cd Cd Ge Ge As As As As Cd Cd Ge Ge As As As As Cd Cd Ge Ge As As As As Cd Cd Ge Ge As As As As Cd Cd Ge Ge As As Se Se Zn In In Se Se Se Se Zn In In Se Se Se Se Zn In In Se Se Se Se Zn In In Se Se Se Se Zn In In Se Se Se Se Zn In In Se Se Se Se Zn In In Se Se Se Se Zn In In Se Se", "substrate_atoms": 64, "positions_from_the_learned_potential_A": [[4.87, 0.45, 6.83], [0.74, 10.05, 7.04], [5.54, 2.3, 8.57], [3.57, 6.51, 8.67], [5.46, 8.42, 8.49], [2.95, 11.02, 8.38], [4.31, 9.88, 10.05], [1.21, 7.09, 9.71], [1.78, 1.49, 9.7], [4.45, 4.28, 9.92], [2.81, 8.31, 11.42], [0.12, 0.12, 11.29], [2.98, 2.85, 11.31], [0.05, 5.62, 11.28], [1.49, 4.22, 12.64], [4.3, 1.41, 12.81], [4.64, 7.04, 12.81], [1.49, 9.86, 12.98], [5.96, 2.82, 14.3], [2.98, 5.63, 14.3], [5.96, 8.45, 14.3], [2.98, 11.27, 14.3], [4.47, 9.86, 15.62], [1.32, 7.04, 15.79], [1.66, 1.41, 15.79], [4.47, 4.22, 15.96], [2.98, 8.45, 17.28], [5.96, 11.27, 17.28], [2.98, 2.82, 17.28], [5.96, 5.63, 17.28], [1.49, 4.22, 18.6], [4.3, 1.41, 18.77], [4.64, 7.04, 18.77], [1.49, 9.86, 18.94], [5.96, 2.82, 20.26], [2.98, 5.63, 20.26], [5.96, 8.45, 20.26], [2.98, 11.27, 20.26], [4.47, 9.86, 21.58], [1.32, 7.04, 21.75], [1.66, 1.41, 21.75], [4.47, 4.22, 21.92], [2.98, 8.45, 23.24], [5.96, 11.27, 23.24], [2.98, 2.82, 23.24], [5.96, 5.63, 23.24], [1.49, 4.22, 24.56], [4.3, 1.41, 24.73], [4.64, 7.04, 24.73], [1.49, 9.86, 24.9], [5.96, 2.81, 26.21], [2.95, 5.66, 26.22], [0.03, 8.42, 26.23], [2.99, 11.26, 26.22], [4.46, 9.83, 27.56], [1.29, 7.0, 27.74], [1.73, 1.48, 27.7], [4.48, 4.25, 27.81], [3.13, 8.21, 29.16], [0.02, 0.07, 29.04], [2.94, 3.0, 29.18], [5.89, 5.61, 29.25], [1.59, 4.43, 30.63], [4.36, 6.65, 30.8], [1.51, 4.15, 53.65], [4.38, 7.19, 53.61], [3.39, 8.04, 51.69], [2.67, 3.37, 51.6], [0.03, 5.77, 52.32], [4.58, 9.94, 50.74], [1.4, 1.34, 50.62], [1.62, 6.94, 50.52], [4.66, 4.38, 50.4], [0.05, 2.78, 49.11], [0.07, 8.49, 49.12], [3.06, 0.0, 49.11], [1.61, 4.3, 47.9], [4.37, 6.99, 47.78], [4.71, 1.36, 47.63], [1.5, 9.94, 47.5], [3.04, 8.45, 46.29], [3.05, 2.85, 46.29], [0.06, 5.64, 46.29], [4.59, 9.94, 45.07], [1.39, 1.36, 44.95], [1.73, 6.99, 44.8], [4.48, 4.3, 44.67], [0.06, 2.81, 43.46], [0.07, 8.48, 43.46], [3.04, 0.01, 43.46], [1.61, 4.3, 42.24], [4.37, 6.99, 42.11], [4.71, 1.36, 41.97], [1.5, 9.94, 41.84], [3.04, 8.45, 40.63], [3.05, 2.85, 40.63], [0.06, 5.64, 40.62], [4.59, 9.94, 39.41], [1.39, 1.36, 39.28], [1.73, 6.99, 39.14], [4.48, 4.3, 39.01], [0.06, 2.81, 37.8], [0.07, 8.48, 37.8], [3.04, 0.01, 37.79], [1.61, 4.3, 36.58], [4.37, 6.99, 36.45], [4.71, 1.33, 36.31], [1.5, 9.95, 36.18], [3.03, 8.46, 34.98], [3.07, 2.86, 34.99], [0.08, 5.65, 34.97], [4.6, 9.91, 33.7], [1.34, 1.46, 33.6], [1.74, 6.99, 33.48], [4.51, 4.3, 33.36], [0.18, 2.99, 32.02], [5.89, 8.27, 32.07], [2.99, 0.03, 32.24], [4.44, 1.61, 30.65], [1.52, 9.86, 30.67]], "relaxed_positions_A": [[4.87, 0.45, 6.83], [0.74, 10.05, 7.04], [5.54, 2.3, 8.57], [3.57, 6.51, 8.67], [5.46, 8.42, 8.49], [2.95, 11.02, 8.38], [4.31, 9.88, 10.05], [1.21, 7.09, 9.71], [1.78, 1.49, 9.7], [4.45, 4.28, 9.92], [2.81, 8.31, 11.42], [0.12, 0.12, 11.29], [2.98, 2.85, 11.31], [0.05, 5.62, 11.28], [1.49, 4.22, 12.64], [4.3, 1.41, 12.81], [4.64, 7.04, 12.81], [1.49, 9.86, 12.98], [5.96, 2.82, 14.3], [2.98, 5.63, 14.3], [5.96, 8.45, 14.3], [2.98, 11.27, 14.3], [4.47, 9.86, 15.62], [1.32, 7.04, 15.79], [1.66, 1.41, 15.79], [4.47, 4.22, 15.96], [2.98, 8.45, 17.28], [5.96, 11.27, 17.28], [2.98, 2.82, 17.28], [5.96, 5.63, 17.28], [1.49, 4.22, 18.6], [4.3, 1.41, 18.77], [4.64, 7.04, 18.77], [1.49, 9.86, 18.94], [5.96, 2.82, 20.26], [2.98, 5.63, 20.26], [5.96, 8.45, 20.26], [2.98, 11.27, 20.26], [4.47, 9.86, 21.58], [1.32, 7.04, 21.75], [1.66, 1.41, 21.75], [4.47, 4.22, 21.92], [2.98, 8.45, 23.24], [5.96, 11.27, 23.24], [2.98, 2.82, 23.24], [5.96, 5.63, 23.24], [1.49, 4.22, 24.56], [4.3, 1.41, 24.73], [4.64, 7.04, 24.73], [1.49, 9.86, 24.9], [5.97, 2.8, 26.2], [2.95, 5.66, 26.22], [0.02, 8.43, 26.23], [2.99, 11.26, 26.22], [4.44, 9.82, 27.55], [1.27, 7.01, 27.73], [1.73, 1.47, 27.71], [4.5, 4.23, 27.81], [3.12, 8.2, 29.18], [0.0, 0.06, 29.03], [2.93, 3.0, 29.17], [5.9, 5.6, 29.26], [1.62, 4.44, 30.64], [4.37, 6.62, 30.81], [1.5, 4.17, 53.65], [4.38, 7.2, 53.6], [3.38, 8.05, 51.69], [2.67, 3.39, 51.59], [0.02, 5.78, 52.31], [4.57, 9.96, 50.74], [1.39, 1.36, 50.62], [1.61, 6.96, 50.51], [4.65, 4.4, 50.39], [0.05, 2.8, 49.11], [0.07, 8.51, 49.12], [3.05, 0.02, 49.11], [1.6, 4.32, 47.9], [4.36, 7.01, 47.77], [4.7, 1.37, 47.63], [1.5, 9.95, 47.5], [3.04, 8.46, 46.29], [3.04, 2.87, 46.29], [0.06, 5.66, 46.28], [4.58, 9.95, 45.07], [1.38, 1.37, 44.94], [1.72, 7.0, 44.8], [4.48, 4.32, 44.67], [0.06, 2.83, 43.46], [0.06, 8.5, 43.46], [3.04, 0.03, 43.45], [1.6, 4.32, 42.23], [4.36, 7.01, 42.11], [4.7, 1.37, 41.96], [1.5, 9.95, 41.84], [3.04, 8.46, 40.62], [3.04, 2.87, 40.62], [0.06, 5.66, 40.62], [4.58, 9.95, 39.4], [1.38, 1.37, 39.28], [1.72, 7.0, 39.13], [4.48, 4.32, 39.01], [0.06, 2.83, 37.79], [0.06, 8.5, 37.79], [3.04, 0.03, 37.79], [1.6, 4.32, 36.57], [4.36, 7.01, 36.45], [4.7, 1.35, 36.3], [1.49, 9.97, 36.18], [3.03, 8.47, 34.96], [3.06, 2.88, 34.97], [0.07, 5.67, 34.96], [4.59, 9.94, 33.7], [1.32, 1.48, 33.6], [1.74, 7.0, 33.48], [4.49, 4.32, 33.35], [0.18, 3.03, 32.01], [5.86, 8.28, 32.08], [2.97, 0.05, 32.23], [4.43, 1.61, 30.65], [1.51, 9.86, 30.67]], "largest_force_eV_per_A": 0.058}, "notes_on_the_results": {"known_limit": "Our DFT code often warns that a k-mesh, which is shifted off Γ, lacks the crystal's symmetry. For 107 bulk crystals with that warning, the HSE06 gaps were within 0.1 eV of VASP's. Its effect on the slabs is untested. ", "warnings": ["CdGeAs₂'s bare levels, and so the dipole, are those of its partly filled plane, and may be far from a real surface's. So may the line-up, where the crystals hardly bond.", "ZnIn₂Se₄'s bare levels, and so the dipole, are those of its partly filled plane, and may be far from a real surface's. So may the line-up, where the crystals hardly bond."]}, "run_times": ["structure search with the learned potential PET-MAD and D3 (120 atoms): 314 s on 16 vCPUs (AMD EPYC).", "r²SCAN+rVV10 potentials and edges of a bulk crystal in our DFT code, 2 runs (7 to 8 atoms): 6 to 8 s each on 16 vCPUs (AMD EPYC).", "HSE06 band edges of a bulk crystal in our DFT code, 2 runs (7 to 8 atoms): 12 to 21 s each on 16 vCPUs (AMD EPYC).", "r²SCAN+rVV10 relaxation of a slab in our DFT code, 5 runs (56 to 120 atoms): 92 to 1,089 s each on 16 vCPUs (AMD EPYC, Intel Xeon).", "r²SCAN+rVV10 single point of a slab in our DFT code, 5 runs (56 to 120 atoms): 34 to 455 s each on 16 vCPUs (AMD EPYC, Intel Xeon)."]}